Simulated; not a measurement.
{"formula": "Fr2TlYI6", "space_group": "Fm-3m", "property": "orbital make-up of the electronic states", "method": {"name": "r²SCAN+rVV10, with Löwdin's projections of the states", "program": "our DFT code", "known_error": "In our tests on 61 crystals, our DFT code and VASP agreed within 0.05 eV on a centre and 1 point on a share nine times in ten, but another choice of orbitals often changes a share by 10 to 60% of itself, and typically moves a centre by 0.1 eV, or by 0.3 for an early metal's d and 0.7 for a metal's p."}, "notes": ["Our DFT code projects the states on free atoms' orbitals, made orthogonal by Löwdin's method, and our own script averages over energy, so counts and shares are approximate.", "A shell's centre is the mean energy of the middle 80% of its filled states, over all its element's atoms, and its marks are the means around their 10% and 90% points. Its count includes its share of the bonds, so a formally empty shell has one too.", "Energies are from the valence-band top, and states are counted down to −17 eV. A shell may have gaps between its marks, so its centre is a mean and needn't be a level. Weight in a distant band can pull a mark far out, and the centre too.", "The shares of the highest filled and the lowest empty state are means over any states that are degenerate with them. Those within 0.3 eV can differ, since a flatter band nearby can outweigh that state.", "The rest of the states lies in shells that aren't named, such as most elements' outer s, or in no orbital, as between the atoms. Most metals' empty p shells aren't projected on, so their neighbours' counts and shares take in part of that weight.", "The d shell of Y is wide enough to take in part of the neighbours' states, so its weight in the filled states can be too high.", "These states are calculated without spin–orbit coupling, which would split I 5p and Tl 6p.", "The remaining notes are on the crystal's structure and ground state.", "Nearly all the compounds of Fr from which the hull is built are copies of like elements' compounds, so a missing competing phase is likelier than usual.", "The gap of a halide in r²SCAN+rVV10 is typically 25 to 35% too narrow, by our tests.", "With spin–orbit coupling a gap in r²SCAN+rVV10 is usually too narrow, so it needn't be nearer the real one than the gap without."], "values": {"filled_shells": {"Tl 6s": {"electrons_per_atom": 1.9, "centre_eV": -3.65, "lower_mark_eV": -5.2, "upper_mark_eV": -0.2}, "Tl 6p": {"electrons_per_atom": 1.1, "centre_eV": null, "lower_mark_eV": null, "upper_mark_eV": -1.5}, "Y 4d": {"electrons_per_atom": 1.8, "centre_eV": null, "lower_mark_eV": null, "upper_mark_eV": -1.1}, "I 5p": {"electrons_per_atom": 5.4, "centre_eV": -1.39, "lower_mark_eV": -2.5, "upper_mark_eV": -0.5}}, "shares_within_0.3_eV_of_the_valence_band_top_percent": {"I 5p": 65, "Tl 6s": 26, "Y 4d": 4, "the rest": 4}, "shares_within_0.3_eV_of_the_conduction_band_bottom_percent": {"Y 4d": 74, "I 5p": 8, "Tl 6p": 7, "the rest": 11}, "shares_of_the_highest_filled_state_percent": {"I 5p": 66, "Tl 6s": 30, "the rest": 4}, "shares_of_the_lowest_empty_state_percent": {"Y 4d": 61, "Tl 6p": 20, "I 5p": 3, "the rest": 16}}, "structure": {"cell": {"a": 12.57}, "sites": [["Fr", "8c", 0.25, 0.25, 0.25], ["Tl", "4a", 0, 0, 0], ["Y", "4b", 0.5, 0.5, 0.5], ["I", "24e", 0.2616, 0, 0]], "relaxed_in": "r²SCAN+rVV10", "starting_structure": "a guess, made by putting other elements into another crystal's structure, with its cell estimated from like compounds, by learned potentials and a fit to DFT's volumes"}, "ground_state": {"method": "r²SCAN+rVV10", "program": "our DFT code", "energy_above_hull_meV_per_atom": 41, "magnetic_order": "none"}, "notes_on_the_results": {"notes": ["Part of Tl 6p lies far down, among the s bands, which pull its lower mark down to −11.6 eV, and can pull its centre too, which comes out at −4.35 eV, so neither is given as a value.", "Part of Y 4d lies far down, among the s bands, which pull its lower mark down to −10.3 eV, and can pull its centre too, which comes out at −2.61 eV, so neither is given as a value."]}, "run_times": {"this_property": ["Our DFT code, r²SCAN+rVV10 single point with density of states (10 atoms, 4×4×4 k-mesh, 8×8×8 k-mesh for the density of states): 21 s on 16 vCPUs (Intel Xeon)."]}}